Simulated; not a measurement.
{"reaction": "Cu(Me-amd) + SiH4 → Cu(SiH3) + HMe-amd", "what": "Silylation in the gas: the SiH3 of SiH4 takes the place of Me-amd on Cu, and that leaves with its H.", "abbreviations": {"HMe-amd": "N,N'-dimethylacetamidine, C4H10N2", "Me-amd": "N,N'-dimethylacetamidinate, C4H9N2"}, "about": "One reaction of two uncharged molecules in the gas. The first is a precursor for atomic layer or chemical vapour deposition, a fragment of one or the product of its earlier exchanges, and the other a co-reactant, etchant, by-product or radical that it may meet. Such reactions run where doses overlap, and are only analogues of those on a surface. The reaction was listed by rule, so the same pair may react faster in another way, and its molecules may never have been made. Each is taken as a monomer, though some, such as BH3 and many of Al's, dimerise. Formulas show which atoms are joined, and no multiple bonds.", "method": {"program": "PySCF 2.15.1, in Gaussian basis sets with density fitting. Elements beyond Kr have scalar-relativistic core potentials, and lighter ones no relativity.", "search": "The learned potential OrbMol-v2 searched each molecule's shapes, conformers and spins. It sought the path from random guesses with the bonds half made, and by drawing the free molecules together, and followed each saddle down on both sides. Isomers of one complex are taken to interconvert freely.", "structures": "The lowest few forms of each molecule and the lowest path's saddles were relaxed in ωB97X-D3(BJ), in def2-TZVP with def2-SVP on C and H. So were that path's intermediates, and the reactants' complex and the deepest one where the potential binds them by over 34 kJ/mol, in one whole spin. That functional also gave the harmonic vibrations (by finite differences), the dipoles, the Mayer bond orders and the Hirshfeld charges, whose free atoms are spherical, spin-restricted Hartree–Fock ones.", "energies": "Single points on those structures in def2-TZVPD, with no counterpoise correction. ωB97M-V is the main method, and each molecule has the spin that is lowest in it. Open shells are unrestricted, and so is a singlet saddle, pair's complex or molecule with a partly filled d shell, where ωB97X-D3(BJ) finds that lower. Those states were tested for stability only in that functional, from which the others start. The d⁰ molecules of Cr, Ru and Os were tested too, unless a doubt says otherwise, but are taken as open shells only where all four functionals prefer that by 8 kJ/mol or more, since exact exchange favours it. Other singlet molecules are restricted and untested. r²SCAN has no exact exchange, and usually puts barriers too low. Spin–orbit coupling is left out, but for the levels of free O, OH and halogen atoms, which are from separate first-order PBE0 runs in our DFT code.", "CCSD(T)": "On restricted Hartree–Fock orbitals with a frozen core, in def2-TZVPP, plus MP2's change on going to def2-QZVPP. It isn't extrapolated to a complete basis. Transition metals' outer s and p shells, and the d shells of Ga to Br and In to I, are correlated in these valence bases with no counterpoise correction, which overbinds their saddles and complexes (by up to 26 kJ/mol, or 39%, in a few tests in MP2).", "thermal_terms": "Ideal gases at 1 bar, of rigid rotors with unscaled harmonic vibrations, each in one conformer. The entropy of modes under about 100 cm⁻¹ is damped by Grimme's formula. All the methods share these terms.", "rates": "Transition-state theory from the free reactants over each saddle, with Eckart's tunnelling. That is in series with their meeting, as hard spheres 5 Å across, and with the products' parting, by detailed balance with such a meeting (or for a single product, with its falling apart at kT/h). They're forward rates, in the limit of high pressure, with any complex in a steady state. An error of 10 kJ/mol changes one eightfold at 300 °C. The shared entropies' error can be tenfold too, and isn't in the spread."}, "known_errors": ["Against measurements on small molecules, ωB97M-V missed three of our five marks. Its reaction enthalpies are off by 7 kJ/mol on average (8%) in 27 cases with no transition metal, which passed, and by 20 (24%) in 14 with one, which missed. Its 16 rates of abstraction are off threefold on average, which passed. Its 12 other rates are off twentyfold, and their changes between like cases by 106%, which missed. The worst are its only two of transition metals: Ti(NMe2)4 with NH3 is ten million times too slow, for no known reason, and Fe(CO)4 with H2, which changes spin, 20,000 times too fast. Its 20 activation energies are off by 7 kJ/mol (42%), which missed. In that order CCSD(T), which lacks that Ti case, is off by 6%, 16%, elevenfold, eightfold and 21%. Four more cases have no calculated rate. Nearly all the rates are of silanes and germanes, and none is of Mo, W, Ru, Rh or Ir, nor of an exchange between centres, a silylation, an addition to an oxo or a transfer of O.", "In 47 random cases with a rate, most of them small, a separate search from other random starts gave one over ten times higher in 1 (2%), by 300,000 times, and over ten times lower in 2.", "DFT refines only the potential's lowest saddle for a stage, unless that fails. "], "molecules": {"Cu(Me-amd)": {"spin": "singlet", "reacting_bonds": ["Cu–N 2.03 Å, order 0.47; summed over that group's 2 donor atoms, 0.94"], "charges_e": ["Cu +0.38"], "dipole_D": 0.59, "symmetry_number": 1}, "SiH4": {"spin": "singlet", "reacting_bonds": ["H–Si 1.48 Å, order 0.96"], "dipole_D": 0.0, "symmetry_number": 12}, "Cu(SiH3)": {"spin": "singlet", "reacting_bonds": ["Cu–Si 2.25 Å, order 1.07"], "charges_e": ["Cu +0.23"], "dipole_D": 3.42, "symmetry_number": 3}, "HMe-amd": {"spin": "singlet", "reacting_bonds": ["H–N 1.00 Å, order 0.97"], "dipole_D": 2.53, "symmetry_number": 1}}, "reaction_enthalpy_at_298_K_kJ_mol": {"ωB97M-V": -12.3, "PW6B95-D3(BJ)": -18.1, "PBE0-D3(BJ)": -24.2, "r²SCAN-D4": -19.0, "CCSD(T)": 5.1, "range": "29.3 kJ/mol, 186% of their mean size", "signs": "differ"}, "of_which_zero_point_kJ_mol": 11.7, "reaction_entropy_at_298_K_J_mol_K": 24.1, "ωB97M-V_reaction_free_energy_at_1_bar_kJ_mol": {"100 °C": -21.6, "200 °C": -24.5, "300 °C": -27.5, "400 °C": -30.6}, "paths": [{"whole_spin": "singlet", "tries": 128, "path": "The lowest found. A lower one may exist.", "stages": [{"saddle_between": "the reactants' complex and the products' complex, by descents on the potential, whose saddle is like this one", "imaginary_mode_cm-1": "1118i", "enthalpy_over_the_free_reactants_at_298_K_kJ_mol": {"ωB97M-V": -8.9, "PW6B95-D3(BJ)": -15.5, "PBE0-D3(BJ)": -37.4, "r²SCAN-D4": -54.0, "CCSD(T)": -19.9, "range": "45.1 kJ/mol, 166% of their mean size", "signs": "agree"}, "of_which_zero_point_kJ_mol": -0.3, "entropy_at_298_K_J_mol_K": -154.0, "parting": ["Cu–N 1.89 Å, order 0.71", "H–Si 1.72 Å, order 0.67"], "forming": ["Cu–Si 2.35 Å, order 0.55", "H–N 1.51 Å, order 0.20"], "other_bonds_between_the_two": ["Cu–H 1.64 Å, order 0.38"], "charge_on_the_first_reactants_atoms_e": 0.12, "structure_Å": "Cu 0.00 0.00 0.00; C -3.82 -1.80 0.26; H -3.58 -2.54 1.04; H -4.19 -2.35 -0.62; H -4.65 -1.18 0.65; N -2.62 -1.03 -0.01; C -2.57 -0.06 -0.89; C -3.78 0.33 -1.71; H -4.03 1.39 -1.55; H -4.67 -0.27 -1.47; H -3.57 0.22 -2.79; N -1.42 0.60 -1.09; C -1.37 1.67 -2.07; H -0.35 2.09 -2.09; H -1.60 1.33 -3.09; H -2.05 2.51 -1.83; Si 0.08 -1.72 1.60; H -1.41 -1.44 0.80; H 0.26 -1.38 3.04; H 1.12 -0.64 1.00; H 0.89 -2.94 1.33"}], "lowest_complexes_found": [{"what": "the products' complex", "enthalpy_over_the_free_reactants_at_298_K_kJ_mol": {"ωB97M-V": -150.7, "PW6B95-D3(BJ)": -151.3, "PBE0-D3(BJ)": -165.5, "r²SCAN-D4": -177.8, "range": "27.1 kJ/mol, 17% of their mean size", "signs": "agree"}, "entropy_at_298_K_J_mol_K": -136.8, "parting": ["Cu–N 1.97 Å, order 0.50", "H–Si 6.19 Å, order 0.00"], "forming": ["Cu–Si 2.27 Å, order 0.99", "H–N 1.00 Å, order 0.98"], "charge_on_the_first_reactants_atoms_e": 0.27}, {"what": "the reactants' complex", "enthalpy_over_the_free_reactants_at_298_K_kJ_mol": {"ωB97M-V": -86.6, "PW6B95-D3(BJ)": -87.7, "PBE0-D3(BJ)": -99.9, "r²SCAN-D4": -130.7, "range": "44.1 kJ/mol, 44% of their mean size", "signs": "agree"}, "entropy_at_298_K_J_mol_K": -134.6, "parting": ["Cu–N 1.99 Å, order 0.50; summed over that group's 2 donor atoms, 1.00", "H–Si 1.63 Å, order 0.51"], "forming": ["Cu–Si 2.32 Å, order 0.57", "H–N 3.30 Å, order 0.00"], "other_bonds_between_the_two": ["Cu–H 1.55 Å, order 0.43"], "charge_on_the_first_reactants_atoms_e": 0.04}]}], "rates": {"°C": [100, 200, 300, 400], "log10_rate_constant_cm3_per_molecule_and_s": {"ωB97M-V": [-13.2, -13.3, -13.3, -13.3], "PW6B95-D3(BJ)": [-12.3, -12.6, -12.7, -12.8], "PBE0-D3(BJ)": [-9.6, -10.2, -10.7, -11.1], "r²SCAN-D4": [-9.4, -9.4, -9.5, -9.9], "CCSD(T)": [-11.7, -12.1, -12.3, -12.4], "range": [3.8, 3.9, 3.8, 3.4]}, "ωB97M-V_log10_chance_per_collision": [-3.9, -4.0, -4.0, -4.1], "ωB97M-V_limited_at_300_°C_by": "a saddle", "ωB97M-V_tunnelling_factor_at_the_highest_saddle": [1.0, 1.0, 1.0, 1.0]}, "doubts": ["Some of these results are doubtful; see the notes after them."], "notes_on_the_results": {"doubts": ["Its highest saddle lies below the free reactants in electronic energy, where transition-state theory overstates the rate. No barrier was sought on the way into the complex before it.", "At 100 °C and 1 bar a complex's free energy in ωB97M-V is 77 kJ/mol under both the free reactants' and the products'. So once collisions have cooled it the pair can be held there, and the products may come far more slowly than this rate, which counts only free reactants."]}, "run_times": ["search over shapes, conformers and spins, with the learned potential OrbMol-v2, 4 runs (5 to 16 atoms): 13 to 63 s each on 4 vCPUs (AMD EPYC, Intel Xeon).", "ωB97X-D3(BJ) relaxations and vibrations, and single points in four functionals, in PySCF, 2 runs (16 atoms): 518 to 1,085 s each on 8 vCPUs (AMD EPYC, Intel Xeon).", "ωB97X-D3(BJ) relaxations and vibrations, and single points in four functionals, in PySCF (5 atoms): 24 s on 4 vCPUs (AMD EPYC).", "ωB97X-D3(BJ) relaxations and vibrations, and single points in four functionals, in PySCF (5 atoms): 77 s on 16 vCPUs (AMD EPYC).", "search for a reaction's path, with the learned potential OrbMol-v2, 2 runs (21 atoms): 449 to 524 s each on 16 vCPUs (AMD EPYC, Intel Xeon).", "ωB97X-D3(BJ) saddle search and vibrations, and single points in four functionals, in PySCF (21 atoms): 2,097 s on 8 vCPUs (AMD EPYC).", "ωB97X-D3(BJ) relaxation of a complex, its vibrations, and single points in four functionals, in PySCF, 2 runs (21 atoms): 2,285 to 2,650 s each on 8 vCPUs (AMD EPYC, Intel Xeon).", "CCSD(T) in a triple-zeta basis, and MP2 in that and a quadruple-zeta one, in PySCF, 2 runs (16 to 21 atoms): 3,527 to 7,136 s each on 32 vCPUs (AMD EPYC, Intel Xeon).", "CCSD(T) in a triple-zeta basis, and MP2 in that and a quadruple-zeta one, in PySCF, 2 runs (5 atoms): 38 to 79 s each on 4 vCPUs (AMD EPYC).", "CCSD(T) in a triple-zeta basis, and MP2 in that and a quadruple-zeta one, in PySCF (16 atoms): 1,722 s on 16 vCPUs (AMD EPYC)."]}